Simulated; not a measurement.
{"property": "binding of a point defect to a dislocation", "host": "Mo", "host_structure": "bcc", "dislocation": "1/2⟨111⟩ edge dislocation", "burgers_vector": "1/2⟨111⟩, 2.71 Å long", "line": "⟨112⟩", "glide_plane": "{110}", "defect": "interstitial B", "series": ["Interstitials at the 1/2⟨111⟩ edge dislocation in Mo, by defect", "Interstitial B at the dislocations of Mo, by dislocation", "Interstitial B at the 1/2⟨111⟩ edge dislocation in bcc elements, by host"], "definition": "The defect's energy in the perfect crystal less that at its best place found at the core, each over the same cell without it, so that a positive value means attraction. The defect is defined by the atoms added and removed, and may take any shape.", "cell": "A periodic cell of 609 atoms, 7.7 Å long along the line, has two straight dislocations of opposite sign. Each lies 24 Å from the nearest other, and the cell was strained to cancel its mean normal stresses across the line, which leaves shear stresses of up to 0.1 GPa. One dislocation takes the defect.", "method": "Plane-wave PAW DFT in our DFT code, at 0 K, with no vibrations or spin–orbit coupling. Every run has a cutoff of 330 eV (the middle of its fade, and below the program's default for many elements) and Gaussian smearing of 0.25 eV. PBEsol relaxed the structures, at its own lattice. The values in r²SCAN and RPBE are single points on those, scaled to each one's own volume. Each supercell's energy follows our DFT code's search for lower electronic states, magnetic ones included. The reference is a perfect supercell of 216 atoms with the same length along the line. Forces are under 0.02 eV/Å, with the atoms over 11 Å across the line from the defect held, on a 1×1×2 k-mesh that is shifted by a quarter step. Half-shifted meshes of 2×2×8 and 3×3×8 in the two cells, run from the same moments with no new search, change PBEsol's binding by +0.05 eV, which is added to each method's value. They also decide between places within 0.08 eV.", "search": "At the core the learned potential PET-MAD made 88 relaxations, from unlike hollows and other places and from random leaps. DFT relaxed 2 structures: the lowest of those. The perfect crystal was searched likewise, with 1 in DFT.", "known_errors": "This kind of calculation narrowly missed its check against measurements. r²SCAN gave 9 of 13 bindings within a factor of 1.5 (median error 18%), while H in Al, N in Fe, O in Ta and Ag in Al were 36 to 70% too weak. Differences between like cases had 13 of 16 signs right, but a median error of 53%, where 50% was allowed. That covers only the hosts Al, Fe, Ni, Cu, Ag, Ta and W. In a test with embedded-atom potentials, this cell bound a vacancy 6% more strongly in W and 2% more strongly in Fe than a cell over twice as wide. In 5 DFT repeats, a line at least half as long again changed the binding by 0.015 eV (3%) on average. In 11 random cases, a search twice as wide and from another seed changed none by over 0.03 eV (3%). On nine bindings in Al, Cu, Mo and W, eight of them in smaller cells, r²SCAN in VASP differed by 0.012 eV (2%) on average, and by at most 0.035 eV (9%). On 27 in Al, Nb and Ta it differed by 0.029 eV (4%) on average, and most for Fe, whose moments differed too: by 0.12 eV (14%) in Ta, and by 0.23 eV in Nb, where our DFT code found no binding. In 58 tests of r²SCAN, PBEsol and RPBE on small cells, these settings gave forces within 0.5% of those at 600 eV with the default cores.", "binding_energy_eV": {"PBEsol": 2.37, "r²SCAN": 2.44, "RPBE": 2.17}, "agreement": "All find attraction. They span 0.27 eV, or 12% of their mean size.", "structures_in_PBEsol": {"about": "Of the main states. Atoms are given in Å from the guest, with z along the line, and at the core y normal to {110}. The crystal's nearest neighbours are 2.71 Å apart. An interstitial's clean site is the six nearest atoms of the clean cell. A Löwdin charge depends on its basis, and suits only a comparison of the two places.", "clean_core": {"atoms_unlike_the_crystal's_by_common_neighbour_analysis_in_7.67_ang_of_line": {"other": 12}}, "at_the_core": {"ang_from_the_core's_middle": 1.3, "side": "on the glide plane", "clean_site's_Voronoi_volume_percent_over_the_crystal's": 5.2, "nearest_atoms": "7 Mo at 2.17–2.65 Å", "host_atoms_that_moved_over_0.3_bonds": 0, "Lowdin_charge_e": -0.87, "moment_added_to_the_cell_muB": 0.0, "atoms": ["B 0.00 0.00 0.00", "Mo -2.06 0.67 -0.05", "Mo 2.04 0.74 0.00", "Mo 0.82 -1.70 -1.30", "Mo -0.90 -1.72 1.23", "Mo -0.20 0.69 2.42", "Mo 1.57 -1.55 1.26", "Mo -1.64 -1.60 -1.34", "Mo 0.79 0.70 -2.52", "Mo -0.43 2.74 -1.31", "Mo 0.57 2.81 1.22", "Mo 3.29 -1.46 -1.30", "Mo -2.71 0.74 -2.68", "Mo 2.79 0.80 2.57", "Mo -0.02 -3.90 -0.04", "Mo -3.37 -1.56 1.21", "Mo -2.42 2.84 1.27"]}, "in_the_perfect_crystal": {"nearest_atoms": "6 Mo at 1.99–2.19 Å", "host_atoms_that_moved_over_0.3_bonds": 0, "Lowdin_charge_e": -0.86, "moment_added_to_the_cell_muB": 0.0, "atoms": ["B 0.00 0.00 0.00", "Mo 1.14 1.40 0.82", "Mo -1.14 -1.40 -0.83", "Mo 0.00 -1.09 1.88", "Mo 0.00 1.09 -1.88", "Mo 1.79 -1.09 -0.63", "Mo -1.79 1.09 0.63", "Mo -0.89 1.13 3.19", "Mo 0.89 -1.13 -3.19", "Mo -2.74 -1.13 1.88", "Mo 2.74 1.13 -1.88", "Mo 0.89 -3.34 0.62", "Mo -0.89 3.34 -0.62", "Mo 2.72 -1.09 1.93", "Mo -2.72 1.09 -1.94", "Mo -1.84 -3.39 0.65", "Mo 1.84 3.40 -0.65", "Mo 3.70 1.13 0.66", "Mo -3.70 -1.12 -0.66", "Mo 0.01 -3.39 -1.97", "Mo -0.01 3.39 1.97", "Mo 1.83 1.12 3.29", "Mo -1.83 -1.12 -3.29"]}}, "run_times": ["PBEsol relaxation of the host alone in the dipole's cell, with a search for lower electronic states, in our DFT code (609 atoms): 185 s on one H200.", "a search of a defect's sites and shapes, with the learned potential PET-MAD, 2 runs (216 to 609 atoms): 122 to 348 s each on 16 vCPUs (AMD EPYC, Intel Xeon).", "PBEsol relaxation of the defect in the dipole's cell, with a search for lower electronic states, in our DFT code, 2 runs (610 atoms): 167 to 172 s each on one H200.", "PBEsol single point of the host alone in the dipole's cell, on a finer mesh, in our DFT code (609 atoms): 98 s on one H100.", "PBEsol single point of the defect in the dipole's cell, on a finer mesh, in our DFT code (610 atoms): 84 s on one H200.", "r²SCAN single point of the defect in the dipole's cell, with a search for lower electronic states, in our DFT code (610 atoms): 349 s on one H200.", "r²SCAN single point of the host alone in the dipole's cell, with a search for lower electronic states, in our DFT code (609 atoms): 339 s on one H100.", "RPBE single point of the defect in the dipole's cell, with a search for lower electronic states, in our DFT code (610 atoms): 147 s on one H200.", "RPBE single point of the host alone in the dipole's cell, with a search for lower electronic states, in our DFT code (609 atoms): 151 s on one H200.", "PBEsol relaxation of the host alone in the perfect supercell, with a search for lower electronic states, in our DFT code (216 atoms): 730 s on 16 vCPUs (AMD EPYC).", "PBEsol relaxation of the defect in the perfect supercell, with a search for lower electronic states, in our DFT code (217 atoms): 1,221 s on 16 vCPUs (AMD EPYC).", "PBEsol single point of the host alone in the perfect supercell, on a finer mesh, in our DFT code (216 atoms): 25 s on one H200.", "PBEsol single point of the defect in the perfect supercell, on a finer mesh, in our DFT code (217 atoms): 25 s on one H200.", "r²SCAN single point of the defect in the perfect supercell, with a search for lower electronic states, in our DFT code (217 atoms): 1,404 s on 16 vCPUs (AMD EPYC).", "r²SCAN single point of the host alone in the perfect supercell, with a search for lower electronic states, in our DFT code (216 atoms): 1,361 s on 16 vCPUs (AMD EPYC).", "RPBE single point of the defect in the perfect supercell, with a search for lower electronic states, in our DFT code (217 atoms): 746 s on 16 vCPUs (AMD EPYC).", "RPBE single point of the host alone in the perfect supercell, with a search for lower electronic states, in our DFT code (216 atoms): 723 s on 16 vCPUs (AMD EPYC)."]}